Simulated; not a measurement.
{"material": "P-4m2 AlInP₂(100) [zincblende (110)] on Cm ScAl₃N₄(010) [wurtzite (11-20)]", "family": "junctions of semiconductors and insulators", "design": {"substrate": "ScAl3N4", "film": "AlInP2", "fit": 1}, "method": "One abrupt interface between two stoichiometric slabs in vacuum, at 0 K, with the film strained to the substrate. Indices are on the axes of each space group's standard setting. Each crystal was relaxed beforehand in r²SCAN+rVV10 in VASP. The learned potential PET-MAD ranked its faces and endings, and with D3 chose the arrangement, and but for magnetic metals and some other magnets set the film's thinning and inner displacements and each slab's far face, which DFT holds as they are. r²SCAN+rVV10 in our DFT code (PAW, 480 eV, dipole correction) relaxed up to 6 Å on each side of the interface, and the same atoms of each slab alone, for up to three pairs of endings. The values are those of the pair with the highest work of separation less the cost of its two cuts, which is the potential's less what the bare slabs gain in DFT. Band edges are those of the unstrained bulk crystals in HSE06, plus any spin–orbit shift from r²SCAN in VASP, lined up by the atoms' potentials in each slab's middle, and followed to the interface along any field there.", "check_against_measurements": {"summary": "The valence offsets were compared with published measurements on 103 pairs, whatever face was measured, and the conduction offsets on 40, many of them derived from measured gaps. They were 0.91 and 0.93 eV off (root mean square). Half of the valence offsets were within 0.38 eV, but 19 missed by over 1 eV, and the worst by 3.9 eV. Sorted afterwards, those with a face that is said to be made neutral by a partly filled plane, or with a warning of a field, did no better than predicting no change, and those with a gap of over 6 eV were about 1.2 eV off. The work and the dipole are unchecked. About a fifth of the library was added after this comparison: most of its magnets, ordered alloys and semimetals, every crystal of over 24 atoms, and those with Pr, Nd or a noble gas.", "properties": {"valence offset": {"bar": "missed, with a mean error in a change of 0.92 eV, against a bar of 0.35 and 1.76 for predicting no change", "least_change_taken_as_resolved": "0.95 eV"}, "conduction offset": {"bar": "missed, with a mean error in a change of 0.70 eV, against a bar of 0.35 and 1.42 for predicting no change", "least_change_taken_as_resolved": "0.95 eV"}}}, "known_limit": "Our DFT code often warns that a k-mesh, which is shifted off Γ, lacks the crystal's symmetry. For 107 bulk crystals with that warning, the HSE06 gaps were within 0.1 eV of VASP's. Its effect on the slabs is untested.", "warnings": ["Under this face, AlInP₂'s ordered cell has planes with unlike shares of In and Al, where a random alloy's are alike. So its bare levels and the values belong to this ordering and ending, and needn't be the alloy's.", "ScAl₃N₄ is a small ordered cell, which stands for a crystal whose mixed atoms are usually disordered. Its gap and band edges may differ from a random one's by a few tenths of an eV.", "AlInP₂ is a small ordered cell, which stands for a crystal whose mixed atoms are usually disordered. Its gap and band edges may differ from a random one's by a few tenths of an eV.", "Nothing tests how far the two crystals would react in time, or whether this interface could be grown. Other faces, endings or oxygen contents can give very different values."], "caution": "Some of these results are doubtful; see the notes after them.", "substrate": {"formula": "ScAl3N4", "space_group": "Cm", "lattice_lengths_A": [11.554, 3.202, 5.592], "face": "(010)", "cells_in_the_ending": 1, "outer_planes_before_relaxing": "ScAl₃N₄, ScAl₃N₄ at 1.6 Å", "on_the_relaxed_bare_face": "each element's outermost atom lies at a depth of 0.0 Å for Sc, 0.1 Å for N and 0.4 Å for Al", "hse06_gap_eV": 5.04, "r2scan_rvv10_gap_without_spin_orbit_coupling_eV": 4.23, "spin_orbit_coupling_included": false, "bare_ionisation_energy_eV": 6.02, "bare_electron_affinity_eV": 0.98}, "film": {"formula": "AlInP2", "space_group": "P-4m2", "lattice_lengths_A": [4.0, 4.0, 5.688], "face": "(100)", "cells_in_the_ending": 1, "outer_planes_before_relaxing": "AlP, InP at 2.0 Å", "on_the_relaxed_bare_face": "each element's outermost atom lies at a depth of 0.0 Å for P, 0.7 Å for Al and 2.1 Å for In", "note": "The lattice lengths are the unstrained crystal's, and the bare levels the strained film's.", "hse06_gap_eV": 2.19, "r2scan_rvv10_gap_without_spin_orbit_coupling_eV": 1.84, "spin_orbit_coupling_included": true, "bare_ionisation_energy_eV": 5.94, "bare_electron_affinity_eV": 3.75}, "fit": "5 cells of AlInP₂(100) on 2 of ScAl₃N₄(010), with [001] along [001], in 113.1 Å² and 292 atoms; the film is strained by +1.1% and −1.7% in the plane and +0.6% along its normal", "values": {"valence_offset_eV": 1.85, "conduction_offset_eV": -1.0, "work_of_separation_J_per_m2": 1.41, "shortest_distance_across_A": 1.78, "interface_dipole_eV": 1.77, "alignment": "straddling (type I), with the lower conduction edge in AlInP₂ and the higher valence edge in AlInP₂"}, "standard_errors": {}, "definitions": {"valence_offset_eV": "The film's valence edge less the substrate's.", "conduction_offset_eV": "The film's conduction edge less the substrate's.", "work_of_separation_J_per_m2": "The energy to part the interface into two relaxed slabs, with the film still strained.", "shortest_distance_across_A": "The shortest distance between an atom of the substrate and one of the film.", "interface_dipole_eV": "How far joining raises the film's levels against the substrate's, from where a common vacuum level puts them."}, "search": ["the learned potential PET-MAD, with D3's dispersion, relaxed 32 placings of 2 pairs of endings, and has a work of separation of 1.55 J/m² for this one", "ScAl₃N₄ ends, before relaxing and in one cell of its face, in ScAl₃N₄, ScAl₃N₄ at 1.6 Å", "AlInP₂ ends, before relaxing and in one cell of its face, in AlP, InP at 2.0 Å", "ScAl₃N₄'s indices are on its ordered cell's axes, and its (010) is the (11-20) face of its parent wurtzite", "AlInP₂'s indices are on its ordered cell's axes, and its (100) is the (110) face of its parent zincblende"], "other_endings": ["in the same DFT with AlInP₂ ending in InP, AlP at 2.0 Å, which ranks 0.37 J/m² behind: valence offset +1.58 eV, conduction offset −1.27 eV, dipole +1.31 eV and work of separation 1.03 J/m², with a bare ionisation energy of 5.75 eV for AlInP₂ and P–N nearest across (its joined cell's furthest atom, of Sc, moved 0.74 Å)"], "bonding": "shortest distance across 1.78 Å (P–N, the film's atom first); contacts within 1.17 times their covalent radii and 0.7 Å of both atoms' shortest: P–N 0.9 per nm² at 1.78 Å, Al–N 5.3 per nm² at 1.87–2.00 Å, P–Al 4.4 per nm² at 2.35–2.56 Å, In–N 0.9 per nm² at 2.35 Å, Al–Al 1.8 per nm² at 2.56–2.61 Å, P–Sc 3.5 per nm² at 2.83–3.08 Å, In–Al 0.9 per nm² at 3.04 Å", "structure": {"cell_A": [[5.592, 0.0, 0.0], [0.001, 20.222, 0.0], [0.0, 0.0, 51.2]], "symbols": "Sc Al Al Al N N N N Sc Al Al Al N N N N Sc Al Al Al N N N N Sc Al Al Al N N N N Sc Al Al Al N N N N Sc Al Al Al N N N N Sc Al Al Al N N N N Sc Al Al Al N N N N Sc Al Al Al N N N N Sc Al Al Al N N N N Sc Al Al Al N N N N Sc Al Al Al N N N N Sc Al Al Al N N N N Sc Al Al Al N N N N Sc Al Al Al N N N N Sc Al Al Al N N N N Sc Al Al Al N N N N Sc Al Al Al N N N N Sc Al Al Al N N N N Sc Al Al Al N N N N Sc Al Al Al N N N N Sc Al Al Al N N N N Sc Al Al Al N N N N Sc Al Al Al N N N N In P Al P In P Al P In P Al P In P Al P In P Al P In P Al P In P Al P In P Al P In P Al P In P Al P In P Al P In P Al P In P Al P In P Al P In P Al P In P Al P In P Al P In P Al P In P Al P In P Al P In P Al P In P Al P In P Al P In P Al P In P Al P", "substrate_atoms": 192, "positions_from_the_learned_potential_A": [[2.72, 4.99, 6.83], [4.48, 2.71, 7.41], [3.01, 0.13, 7.28], [4.41, 7.66, 7.32], [4.64, 4.47, 7.11], [2.86, 1.93, 7.2], [4.55, 9.41, 6.91], [2.78, 6.93, 7.19], [0.03, 10.06, 8.51], [1.87, 7.6, 8.65], [5.57, 5.1, 8.6], [1.83, 2.55, 8.65], [2.0, 9.51, 8.64], [0.0, 7.06, 8.66], [1.73, 4.41, 8.53], [0.01, 2.03, 8.7], [2.77, 5.04, 10.18], [4.69, 2.62, 10.29], [2.84, 0.04, 10.25], [4.64, 7.6, 10.28], [4.78, 4.52, 10.25], [2.82, 2.01, 10.26], [4.58, 9.48, 10.18], [2.78, 7.12, 10.27], [0.0, 10.11, 11.84], [1.91, 7.68, 11.84], [0.04, 5.11, 11.84], [1.86, 2.54, 11.84], [2.0, 9.58, 11.84], [0.04, 7.07, 11.84], [1.76, 4.41, 11.84], [0.0, 2.08, 11.84], [2.8, 5.05, 13.44], [4.7, 2.63, 13.44], [2.83, 0.05, 13.44], [4.66, 7.6, 13.44], [4.79, 4.53, 13.44], [2.84, 2.01, 13.44], [4.55, 9.47, 13.44], [2.8, 7.13, 13.44], [0.0, 10.11, 15.04], [1.91, 7.68, 15.04], [0.04, 5.11, 15.04], [1.86, 2.54, 15.04], [2.0, 9.58, 15.04], [0.04, 7.07, 15.04], [1.76, 4.41, 15.04], [0.0, 2.08, 15.04], [2.8, 5.05, 16.64], [4.7, 2.63, 16.64], [2.83, 0.05, 16.64], [4.66, 7.6, 16.64], [4.79, 4.53, 16.64], [2.84, 2.01, 16.64], [4.55, 9.47, 16.64], [2.8, 7.13, 16.64], [0.0, 10.11, 18.24], [1.91, 7.68, 18.24], [0.04, 5.11, 18.24], [1.86, 2.54, 18.24], [2.0, 9.58, 18.24], [0.04, 7.07, 18.24], [1.76, 4.41, 18.24], [0.0, 2.08, 18.24], [2.82, 5.06, 19.82], [4.72, 2.62, 19.8], [2.86, 0.04, 19.8], [4.65, 7.63, 19.83], [4.81, 4.52, 19.85], [2.86, 2.01, 19.84], [4.56, 9.49, 19.92], [2.8, 7.12, 19.85], [5.51, 10.1, 21.59], [1.88, 7.67, 21.4], [0.1, 5.1, 21.38], [1.9, 2.54, 21.38], [1.92, 9.57, 21.42], [0.01, 7.06, 21.49], [1.83, 4.41, 21.52], [0.07, 2.04, 21.38], [2.95, 5.01, 23.06], [4.77, 2.5, 22.94], [2.92, 0.02, 22.95], [4.6, 7.6, 23.06], [4.9, 4.38, 22.98], [2.9, 1.95, 23.0], [4.38, 9.44, 23.26], [2.77, 7.06, 23.02], [5.14, 10.12, 25.01], [1.78, 7.72, 24.46], [0.3, 4.96, 24.35], [1.91, 2.39, 24.51], [1.53, 9.59, 24.46], [0.1, 6.79, 24.6], [1.96, 4.25, 24.82], [0.1, 1.94, 24.54], [2.72, 15.1, 6.83], [4.48, 12.82, 7.41], [3.01, 10.24, 7.28], [4.41, 17.77, 7.32], [4.64, 14.58, 7.11], [2.86, 12.04, 7.2], [4.55, 19.52, 6.91], [2.78, 17.04, 7.19], [0.03, 20.17, 8.51], [1.87, 17.71, 8.65], [5.57, 15.21, 8.6], [1.83, 12.66, 8.65], [2.01, 19.63, 8.64], [0.0, 17.17, 8.66], [1.73, 14.52, 8.53], [0.01, 12.14, 8.7], [2.77, 15.15, 10.18], [4.69, 12.73, 10.29], [2.84, 10.15, 10.25], [4.64, 17.71, 10.28], [4.78, 14.63, 10.25], [2.82, 12.12, 10.26], [4.58, 19.59, 10.18], [2.78, 17.23, 10.27], [0.0, 20.22, 11.84], [1.91, 17.79, 11.84], [0.04, 15.22, 11.84], [1.86, 12.66, 11.84], [2.0, 19.69, 11.84], [0.04, 17.18, 11.84], [1.76, 14.53, 11.84], [0.0, 12.19, 11.84], [2.8, 15.17, 13.44], [4.7, 12.74, 13.44], [2.83, 10.16, 13.44], [4.66, 17.71, 13.44], [4.79, 14.64, 13.44], [2.84, 12.12, 13.44], [4.55, 19.58, 13.44], [2.8, 17.25, 13.44], [0.0, 20.22, 15.04], [1.91, 17.79, 15.04], [0.04, 15.22, 15.04], [1.86, 12.66, 15.04], [2.0, 19.69, 15.04], [0.04, 17.18, 15.04], [1.76, 14.53, 15.04], [0.0, 12.19, 15.04], [2.8, 15.17, 16.64], [4.7, 12.74, 16.64], [2.83, 10.16, 16.64], [4.66, 17.71, 16.64], [4.79, 14.64, 16.64], [2.84, 12.12, 16.64], [4.55, 19.58, 16.64], [2.8, 17.25, 16.64], [0.0, 20.22, 18.24], [1.91, 17.79, 18.24], [0.04, 15.22, 18.24], [1.86, 12.66, 18.24], [2.0, 19.69, 18.24], [0.04, 17.18, 18.24], [1.76, 14.53, 18.24], [0.0, 12.19, 18.24], [2.76, 15.14, 19.88], [4.68, 12.73, 19.81], [2.81, 10.17, 19.84], [4.65, 17.7, 19.78], [4.76, 14.63, 19.82], [2.8, 12.14, 19.85], [4.56, 19.57, 19.84], [2.8, 17.22, 19.81], [0.07, 20.2, 21.37], [1.91, 17.76, 21.36], [5.56, 15.22, 21.4], [1.79, 12.69, 21.39], [2.04, 19.67, 21.43], [0.04, 17.19, 21.4], [1.7, 14.56, 21.56], [5.54, 12.19, 21.44], [2.59, 15.14, 23.28], [4.62, 12.76, 22.97], [2.67, 10.18, 23.02], [4.66, 17.77, 22.89], [4.58, 14.7, 22.96], [2.77, 12.14, 22.98], [4.65, 19.63, 23.05], [2.84, 17.23, 22.93], [0.09, 20.05, 24.69], [2.02, 17.71, 24.51], [5.36, 15.52, 24.45], [1.73, 12.63, 24.46], [2.21, 19.63, 24.67], [0.13, 17.41, 24.54], [1.11, 14.39, 24.92], [5.54, 12.07, 24.5], [1.49, 3.89, 43.8], [0.18, 5.91, 44.37], [4.68, 5.91, 42.27], [3.42, 3.89, 42.22], [1.89, 3.89, 40.17], [0.36, 5.91, 40.22], [4.71, 5.91, 38.19], [3.44, 3.88, 38.19], [1.91, 3.89, 36.18], [0.39, 5.92, 36.18], [4.71, 5.91, 34.17], [3.44, 3.88, 34.17], [1.91, 3.89, 32.16], [0.39, 5.92, 32.16], [4.66, 5.89, 30.21], [3.42, 3.86, 30.12], [1.9, 3.91, 28.14], [0.35, 5.89, 28.21], [4.81, 6.46, 26.26], [3.32, 4.3, 26.0], [1.49, 7.93, 43.8], [0.18, 9.95, 44.37], [4.68, 9.95, 42.27], [3.42, 7.93, 42.22], [1.89, 7.93, 40.17], [0.36, 9.95, 40.22], [4.71, 9.95, 38.19], [3.44, 7.93, 38.19], [1.91, 7.93, 36.18], [0.39, 9.96, 36.18], [4.71, 9.95, 34.17], [3.44, 7.93, 34.17], [1.91, 7.93, 32.16], [0.39, 9.96, 32.16], [4.78, 9.97, 30.1], [3.51, 7.96, 30.21], [1.79, 7.93, 28.44], [0.4, 10.0, 27.93], [2.23, 10.03, 26.13], [3.18, 7.96, 26.35], [1.49, 11.98, 43.8], [0.18, 14.0, 44.37], [4.68, 14.0, 42.27], [3.42, 11.97, 42.22], [1.89, 11.98, 40.17], [0.36, 14.0, 40.22], [4.71, 14.0, 38.19], [3.44, 11.97, 38.19], [1.91, 11.98, 36.18], [0.39, 14.0, 36.18], [4.71, 14.0, 34.17], [3.44, 11.97, 34.17], [1.91, 11.98, 32.16], [0.39, 14.0, 32.16], [4.67, 14.03, 30.19], [3.51, 11.97, 30.22], [1.84, 12.08, 28.42], [0.27, 14.01, 28.15], [5.36, 13.3, 25.92], [3.18, 12.11, 26.28], [1.49, 16.02, 43.8], [0.18, 18.04, 44.37], [4.68, 18.04, 42.27], [3.42, 16.02, 42.22], [1.89, 16.02, 40.17], [0.36, 18.04, 40.22], [4.71, 18.04, 38.19], [3.44, 16.02, 38.19], [1.91, 16.02, 36.18], [0.39, 18.05, 36.18], [4.71, 18.04, 34.17], [3.44, 16.02, 34.17], [1.91, 16.02, 32.16], [0.39, 18.05, 32.16], [4.71, 18.04, 30.15], [3.41, 16.04, 30.11], [1.91, 15.92, 28.08], [0.46, 18.05, 28.15], [4.79, 17.78, 26.22], [3.24, 16.16, 25.95], [1.49, 20.06, 43.8], [0.18, 1.86, 44.37], [4.68, 1.86, 42.27], [3.42, 20.06, 42.22], [1.89, 20.06, 40.17], [0.36, 1.86, 40.22], [4.71, 1.86, 38.19], [3.44, 20.06, 38.19], [1.91, 20.07, 36.18], [0.39, 1.87, 36.18], [4.71, 1.86, 34.17], [3.44, 20.06, 34.17], [1.91, 20.07, 32.16], [0.39, 1.87, 32.16], [4.72, 1.87, 30.15], [3.45, 20.09, 30.11], [1.93, 20.1, 28.13], [0.29, 1.89, 28.01], [4.54, 2.14, 26.01], [3.33, 20.05, 25.96]], "relaxed_positions_A": [[2.72, 4.99, 6.83], [4.48, 2.71, 7.41], [3.01, 0.13, 7.28], [4.41, 7.66, 7.32], [4.64, 4.47, 7.11], [2.86, 1.93, 7.2], [4.55, 9.41, 6.91], [2.78, 6.93, 7.19], [0.03, 10.06, 8.51], [1.87, 7.6, 8.65], [5.57, 5.1, 8.6], [1.83, 2.55, 8.65], [2.0, 9.51, 8.64], [0.0, 7.06, 8.66], [1.73, 4.41, 8.53], [0.01, 2.03, 8.7], [2.77, 5.04, 10.18], [4.69, 2.62, 10.29], [2.84, 0.04, 10.25], [4.64, 7.6, 10.28], [4.78, 4.52, 10.25], [2.82, 2.01, 10.26], [4.58, 9.48, 10.18], [2.78, 7.12, 10.27], [0.0, 10.11, 11.84], [1.91, 7.68, 11.84], [0.04, 5.11, 11.84], [1.86, 2.54, 11.84], [2.0, 9.58, 11.84], [0.04, 7.07, 11.84], [1.76, 4.41, 11.84], [0.0, 2.08, 11.84], [2.8, 5.05, 13.44], [4.7, 2.63, 13.44], [2.83, 0.05, 13.44], [4.66, 7.6, 13.44], [4.79, 4.53, 13.44], [2.84, 2.01, 13.44], [4.55, 9.47, 13.44], [2.8, 7.13, 13.44], [0.0, 10.11, 15.04], [1.91, 7.68, 15.04], [0.04, 5.11, 15.04], [1.86, 2.54, 15.04], [2.0, 9.58, 15.04], [0.04, 7.07, 15.04], [1.76, 4.41, 15.04], [0.0, 2.08, 15.04], [2.8, 5.05, 16.64], [4.7, 2.63, 16.64], [2.83, 0.05, 16.64], [4.66, 7.6, 16.64], [4.79, 4.53, 16.64], [2.84, 2.01, 16.64], [4.55, 9.47, 16.64], [2.8, 7.13, 16.64], [0.0, 10.11, 18.24], [1.91, 7.68, 18.24], [0.04, 5.11, 18.24], [1.86, 2.54, 18.24], [2.0, 9.58, 18.24], [0.04, 7.07, 18.24], [1.76, 4.41, 18.24], [0.0, 2.08, 18.24], [2.79, 5.03, 19.9], [4.7, 2.63, 19.81], [2.85, 0.06, 19.84], [4.64, 7.61, 19.85], [4.79, 4.53, 19.81], [2.83, 2.02, 19.83], [4.56, 9.5, 19.89], [2.79, 7.11, 19.83], [5.52, 10.04, 21.6], [1.88, 7.63, 21.42], [0.02, 5.1, 21.41], [1.85, 2.57, 21.42], [1.93, 9.55, 21.41], [-0.0, 7.08, 21.46], [1.76, 4.44, 21.55], [0.02, 2.04, 21.36], [2.73, 4.94, 23.33], [4.68, 2.53, 22.93], [2.93, 0.04, 23.01], [4.58, 7.55, 23.09], [4.7, 4.41, 22.88], [2.82, 1.95, 22.96], [4.38, 9.43, 23.23], [2.76, 7.04, 23.01], [5.15, 10.05, 24.99], [1.78, 7.7, 24.46], [-0.07, 4.91, 24.43], [1.84, 2.39, 24.62], [1.54, 9.6, 24.46], [0.1, 6.85, 24.56], [1.54, 4.2, 24.84], [-0.02, 1.83, 24.45], [2.72, 15.1, 6.83], [4.48, 12.82, 7.41], [3.01, 10.24, 7.28], [4.41, 17.77, 7.32], [4.64, 14.58, 7.11], [2.86, 12.04, 7.2], [4.55, 19.52, 6.91], [2.78, 17.04, 7.19], [0.03, 20.17, 8.51], [1.87, 17.71, 8.65], [5.57, 15.21, 8.6], [1.83, 12.66, 8.65], [2.01, 19.63, 8.64], [0.0, 17.17, 8.66], [1.73, 14.52, 8.53], [0.01, 12.14, 8.7], [2.77, 15.15, 10.18], [4.69, 12.73, 10.29], [2.84, 10.15, 10.25], [4.64, 17.71, 10.28], [4.78, 14.63, 10.25], [2.82, 12.12, 10.26], [4.58, 19.59, 10.18], [2.78, 17.23, 10.27], [0.0, 20.22, 11.84], [1.91, 17.79, 11.84], [0.04, 15.22, 11.84], [1.86, 12.66, 11.84], [2.0, 19.69, 11.84], [0.04, 17.18, 11.84], [1.76, 14.53, 11.84], [0.0, 12.19, 11.84], [2.8, 15.17, 13.44], [4.7, 12.74, 13.44], [2.83, 10.16, 13.44], [4.66, 17.71, 13.44], [4.79, 14.64, 13.44], [2.84, 12.12, 13.44], [4.55, 19.58, 13.44], [2.8, 17.25, 13.44], [0.0, 20.22, 15.04], [1.91, 17.79, 15.04], [0.04, 15.22, 15.04], [1.86, 12.66, 15.04], [2.0, 19.69, 15.04], [0.04, 17.18, 15.04], [1.76, 14.53, 15.04], [0.0, 12.19, 15.04], [2.8, 15.17, 16.64], [4.7, 12.74, 16.64], [2.83, 10.16, 16.64], [4.66, 17.71, 16.64], [4.79, 14.64, 16.64], [2.84, 12.12, 16.64], [4.55, 19.58, 16.64], [2.8, 17.25, 16.64], [0.0, 20.22, 18.24], [1.91, 17.79, 18.24], [0.04, 15.22, 18.24], [1.86, 12.66, 18.24], [2.0, 19.69, 18.24], [0.04, 17.18, 18.24], [1.76, 14.53, 18.24], [0.0, 12.19, 18.24], [2.77, 15.13, 19.9], [4.67, 12.71, 19.82], [2.81, 10.16, 19.85], [4.65, 17.71, 19.8], [4.76, 14.62, 19.81], [2.8, 12.13, 19.84], [4.57, 19.58, 19.85], [2.81, 17.2, 19.8], [0.06, 20.21, 21.43], [1.93, 17.74, 21.38], [5.56, 15.21, 21.4], [1.79, 12.66, 21.39], [2.04, 19.64, 21.45], [0.05, 17.16, 21.38], [1.69, 14.54, 21.55], [5.54, 12.14, 21.41], [2.61, 15.09, 23.3], [4.62, 12.71, 22.97], [2.67, 10.15, 23.02], [4.68, 17.75, 22.91], [4.58, 14.64, 22.93], [2.77, 12.12, 22.95], [4.66, 19.59, 23.08], [2.87, 17.16, 22.91], [0.15, 20.07, 24.75], [2.06, 17.65, 24.52], [5.37, 15.46, 24.42], [1.72, 12.57, 24.43], [2.24, 19.53, 24.7], [0.18, 17.3, 24.49], [1.1, 14.31, 24.87], [5.54, 12.01, 24.48], [1.66, 3.94, 43.73], [0.35, 5.96, 44.29], [4.85, 5.96, 42.19], [3.59, 3.94, 42.14], [2.06, 3.94, 40.1], [0.53, 5.96, 40.14], [4.88, 5.96, 38.12], [3.61, 3.94, 38.12], [2.08, 3.95, 36.11], [0.56, 5.97, 36.11], [4.88, 5.96, 34.1], [3.61, 3.94, 34.1], [2.08, 3.95, 32.08], [0.56, 5.97, 32.08], [4.81, 5.78, 30.11], [3.4, 3.92, 29.88], [1.79, 4.05, 27.17], [0.66, 6.08, 28.26], [5.06, 6.61, 26.36], [4.17, 4.46, 26.3], [1.66, 7.99, 43.73], [0.35, 10.01, 44.29], [4.85, 10.01, 42.19], [3.59, 7.99, 42.14], [2.06, 7.99, 40.1], [0.53, 10.01, 40.14], [4.88, 10.01, 38.12], [3.61, 7.98, 38.12], [2.08, 7.99, 36.11], [0.56, 10.02, 36.11], [4.88, 10.01, 34.1], [3.61, 7.98, 34.1], [2.08, 7.99, 32.08], [0.56, 10.02, 32.08], [4.94, 10.01, 30.05], [3.8, 7.98, 30.25], [2.08, 8.05, 28.51], [0.52, 10.03, 27.91], [2.27, 10.01, 26.12], [3.3, 8.01, 26.3], [1.66, 12.03, 43.73], [0.35, 14.05, 44.29], [4.85, 14.05, 42.19], [3.59, 12.03, 42.14], [2.06, 12.03, 40.1], [0.53, 14.05, 40.14], [4.88, 14.05, 38.12], [3.61, 12.03, 38.12], [2.08, 12.03, 36.11], [0.56, 14.06, 36.11], [4.88, 14.05, 34.1], [3.61, 12.03, 34.1], [2.08, 12.03, 32.08], [0.56, 14.06, 32.08], [4.8, 14.08, 30.14], [3.66, 12.01, 30.15], [1.93, 12.13, 28.38], [0.34, 14.03, 28.09], [5.33, 13.26, 25.9], [3.21, 12.1, 26.23], [1.66, 16.08, 43.73], [0.35, 18.1, 44.29], [4.85, 18.1, 42.19], [3.59, 16.07, 42.14], [2.06, 16.07, 40.1], [0.53, 18.1, 40.14], [4.88, 18.1, 38.12], [3.61, 16.07, 38.12], [2.08, 16.08, 36.11], [0.56, 18.1, 36.11], [4.88, 18.1, 34.1], [3.61, 16.07, 34.1], [2.08, 16.08, 32.08], [0.56, 18.1, 32.08], [4.86, 18.12, 30.06], [3.56, 16.09, 30.04], [2.0, 15.94, 28.05], [0.57, 18.06, 28.03], [4.78, 17.68, 26.16], [3.34, 15.93, 25.9], [1.66, 20.12, 43.73], [0.35, 1.92, 44.29], [4.85, 1.92, 42.19], [3.59, 20.12, 42.14], [2.06, 20.12, 40.1], [0.53, 1.92, 40.14], [4.88, 1.92, 38.12], [3.61, 20.12, 38.12], [2.08, 20.12, 36.11], [0.56, 1.93, 36.11], [4.88, 1.92, 34.1], [3.61, 20.12, 34.1], [2.08, 20.12, 32.08], [0.56, 1.93, 32.08], [4.85, 2.05, 30.02], [3.63, 20.16, 30.05], [2.03, 20.21, 28.09], [0.38, 1.92, 27.85], [4.33, 2.1, 25.92], [3.46, 19.78, 25.97]], "largest_force_eV_per_A": 0.024}, "notes_on_the_results": {"warnings": ["The joined cell has rearranged, moving an atom of Al in AlInP₂ by 2.6 Å, and another search could end elsewhere."]}, "run_times": ["structure search with the learned potential PET-MAD and D3 (292 atoms): 816 s on 16 vCPUs (AMD EPYC).", "r²SCAN+rVV10 potentials and edges of a bulk crystal in our DFT code, 2 runs (4 to 8 atoms): 4 to 5 s each on 16 vCPUs (AMD EPYC).", "HSE06 band edges of a bulk crystal in our DFT code, 2 runs (4 to 8 atoms): 7 to 8 s each on 16 vCPUs (AMD EPYC).", "r²SCAN+rVV10 relaxation of a slab in our DFT code, 7 runs (100 to 292 atoms): 79 to 4,230 s each on 16 vCPUs (Intel Xeon).", "r²SCAN+rVV10 single point of a slab in our DFT code, 5 runs (100 to 292 atoms): 60 to 1,164 s each on 16 vCPUs (Intel Xeon)."]}